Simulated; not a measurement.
{"property": "binding of a point defect to a dislocation", "host": "Mo", "host_structure": "bcc", "dislocation": "1/2⟨111⟩ edge dislocation", "burgers_vector": "1/2⟨111⟩, 2.71 Å long", "line": "⟨112⟩", "glide_plane": "{110}", "defect": "Al in place of Mo", "series": ["Substitutes for Mo, and its vacancy, at the 1/2⟨111⟩ edge dislocation in Mo, by defect", "Al in place of Mo at the dislocations of Mo, by dislocation", "Substitutional Al at the 1/2⟨111⟩ edge dislocation in bcc elements, by host"], "definition": "The defect's energy in the perfect crystal less that at its best place found at the core, each over the same cell without it, so that a positive value means attraction. The defect is defined by the atoms added and removed, and may take any shape.", "cell": "A periodic cell of 609 atoms, 7.7 Å long along the line, has two straight dislocations of opposite sign. Each lies 24 Å from the nearest other, and the cell was strained to cancel its mean normal stresses across the line, which leaves shear stresses of up to 0.1 GPa. One dislocation takes the defect.", "method": "Plane-wave PAW DFT in our DFT code, at 0 K, with no vibrations or spin–orbit coupling. Every run has a cutoff of 330 eV (the middle of its fade, and below the program's default for many elements) and Gaussian smearing of 0.25 eV. PBEsol relaxed the structures, at its own lattice. The values in r²SCAN and RPBE are single points on those, scaled to each one's own volume. Each supercell's energy follows our DFT code's search for lower electronic states, magnetic ones included. The reference is a perfect supercell of 216 atoms with the same length along the line. Forces are under 0.02 eV/Å, with the atoms over 11 Å across the line from the defect held, on a 1×1×2 k-mesh that is shifted by a quarter step. Half-shifted meshes of 2×2×8 and 3×3×8 in the two cells, run from the same moments with no new search, change PBEsol's binding by +0.14 eV, which is added to each method's value. They also decide between places within 0.08 eV.", "search": "At the core the learned potential PET-MAD made 48 relaxations, from unlike sites and from random leaps. DFT relaxed 6 structures: the lowest of those and some sites picked for their strain or bonding. The perfect crystal was searched likewise, with 1 in DFT.", "known_errors": "This kind of calculation narrowly missed its check against measurements. r²SCAN gave 9 of 13 bindings within a factor of 1.5 (median error 18%), while H in Al, N in Fe, O in Ta and Ag in Al were 36 to 70% too weak. Differences between like cases had 13 of 16 signs right, but a median error of 53%, where 50% was allowed. That covers only the hosts Al, Fe, Ni, Cu, Ag, Ta and W. In a test with embedded-atom potentials, this cell bound a vacancy 6% more strongly in W and 2% more strongly in Fe than a cell over twice as wide. In 5 DFT repeats, a line at least half as long again changed the binding by 0.015 eV (3%) on average. In 11 random cases, a search twice as wide and from another seed changed none by over 0.03 eV (3%). On nine bindings in Al, Cu, Mo and W, eight of them in smaller cells, r²SCAN in VASP differed by 0.012 eV (2%) on average, and by at most 0.035 eV (9%). On 27 in Al, Nb and Ta it differed by 0.029 eV (4%) on average, and most for Fe, whose moments differed too: by 0.12 eV (14%) in Ta, and by 0.23 eV in Nb, where our DFT code found no binding. In 58 tests of r²SCAN, PBEsol and RPBE on small cells, these settings gave forces within 0.5% of those at 600 eV with the default cores.", "binding_energy_eV": {"PBEsol": 0.45, "r²SCAN": 0.51, "RPBE": 0.45}, "agreement": "All find attraction. They span 0.06 eV, or 13% of their mean size.", "by_place": {"about": "PBEsol's binding at each unlike place that it relaxed, on the relaxations' mesh, plus the finer meshes' change of the best place's binding. So the other rows can be 0.1 eV off.", "columns": ["x from the core's middle (Å)", "y", "the clean site's volume (% over the crystal's)", "nearest atoms", "binding (eV)"], "rows": [[-0.2, -0.7, -3.3, "12 Mo at 2.49–3.01 Å", 0.45], [0.7, -0.7, -3.4, "12 Mo at 2.48–3.03 Å", 0.43], [-1.9, -0.6, -2.7, "12 Mo at 2.48–3.08 Å", 0.32], [0.3, 1.8, 15.5, "13 Mo at 2.68–3.34 Å", 0.25], [-0.2, -2.9, -4.9, "14 Mo at 2.61–3.07 Å", 0.09], [-4.7, -13.9, 0.0, "14 Mo at 2.73–3.11 Å", 0.0, "between the dislocations"]]}, "structures_in_PBEsol": {"about": "Of the main states. Atoms are given in Å from the guest, with z along the line, and at the core y normal to {110}. The crystal's nearest neighbours are 2.71 Å apart. A Löwdin charge depends on its basis, and suits only a comparison of the two places.", "clean_core": {"atoms_unlike_the_crystal's_by_common_neighbour_analysis_in_7.67_ang_of_line": {"other": 12}}, "at_the_core": {"ang_from_the_core's_middle": 0.7, "side": "the extra half-plane's (compressed)", "clean_site's_Voronoi_volume_percent_over_the_crystal's": -3.3, "nearest_atoms": "12 Mo at 2.49–3.01 Å", "ang_off_its_site": 0.04, "host_atoms_that_moved_over_0.3_bonds": 0, "Lowdin_charge_e": -0.62, "moment_added_to_the_cell_muB": 0.0, "atoms": ["Al 0.00 0.00 0.00", "Mo 2.48 0.15 0.09", "Mo -2.48 0.17 -0.07", "Mo 0.87 -2.19 -1.27", "Mo -0.88 -2.19 1.28", "Mo -0.82 0.05 -2.59", "Mo 0.82 0.05 2.59", "Mo 0.55 2.37 1.28", "Mo -0.62 2.37 -1.27", "Mo 1.61 0.08 -2.45", "Mo -1.61 0.10 2.47", "Mo -1.71 -2.12 -1.27", "Mo 1.70 -2.13 1.28", "Mo 2.68 2.47 -1.23", "Mo -2.71 2.49 1.25"]}, "in_the_perfect_crystal": {"nearest_atoms": "14 Mo at 2.74–3.09 Å", "ang_off_its_site": 0.0, "host_atoms_that_moved_over_0.3_bonds": 0, "Lowdin_charge_e": -0.61, "moment_added_to_the_cell_muB": 0.0, "atoms": ["Al 0.00 0.00 0.00", "Mo 0.91 -2.24 -1.29", "Mo -0.91 2.24 1.29", "Mo -0.91 -2.24 1.29", "Mo 0.91 2.24 -1.29", "Mo 2.74 0.00 0.01", "Mo -2.74 0.00 -0.01", "Mo -0.92 0.00 -2.58", "Mo 0.92 0.00 2.59", "Mo 1.78 -2.18 1.26", "Mo 1.78 0.00 -2.52", "Mo -1.78 0.00 2.52", "Mo -1.78 2.18 -1.26", "Mo -1.78 -2.19 -1.26", "Mo 1.78 2.19 1.26"]}}, "run_times": ["PBEsol relaxation of the host alone in the dipole's cell, with a search for lower electronic states, in our DFT code (609 atoms): 185 s on one H200.", "a search of a defect's sites and shapes, with the learned potential PET-MAD, 2 runs (216 to 609 atoms): 60 to 252 s each on 16 vCPUs (AMD EPYC).", "PBEsol relaxation of the defect in the dipole's cell, with a search for lower electronic states, in our DFT code, 6 runs (609 atoms): 153 to 172 s each on one H200.", "PBEsol single point of the host alone in the dipole's cell, on a finer mesh, in our DFT code (609 atoms): 98 s on one H100.", "PBEsol single point of the defect in the dipole's cell, on a finer mesh, in our DFT code, 2 runs (609 atoms): 85 to 86 s each on one H200.", "r²SCAN single point of the defect in the dipole's cell, with a search for lower electronic states, in our DFT code (609 atoms): 341 s on one H200.", "r²SCAN single point of the host alone in the dipole's cell, with a search for lower electronic states, in our DFT code (609 atoms): 339 s on one H100.", "RPBE single point of the defect in the dipole's cell, with a search for lower electronic states, in our DFT code (609 atoms): 147 s on one H200.", "RPBE single point of the host alone in the dipole's cell, with a search for lower electronic states, in our DFT code (609 atoms): 151 s on one H200.", "PBEsol relaxation of the host alone in the perfect supercell, with a search for lower electronic states, in our DFT code (216 atoms): 730 s on 16 vCPUs (AMD EPYC).", "PBEsol relaxation of the defect in the perfect supercell, with a search for lower electronic states, in our DFT code (216 atoms): 881 s on 16 vCPUs (AMD EPYC).", "PBEsol single point of the host alone in the perfect supercell, on a finer mesh, in our DFT code (216 atoms): 25 s on one H200.", "PBEsol single point of the defect in the perfect supercell, on a finer mesh, in our DFT code (216 atoms): 25 s on one H200.", "r²SCAN single point of the defect in the perfect supercell, with a search for lower electronic states, in our DFT code (216 atoms): 1,544 s on 16 vCPUs (AMD EPYC).", "r²SCAN single point of the host alone in the perfect supercell, with a search for lower electronic states, in our DFT code (216 atoms): 1,361 s on 16 vCPUs (AMD EPYC).", "RPBE single point of the defect in the perfect supercell, with a search for lower electronic states, in our DFT code (216 atoms): 888 s on 16 vCPUs (AMD EPYC).", "RPBE single point of the host alone in the perfect supercell, with a search for lower electronic states, in our DFT code (216 atoms): 723 s on 16 vCPUs (AMD EPYC)."]}